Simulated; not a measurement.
{"formula": "Sc2RuSn2", "space_group": "C2/m", "property": "Bader charges", "method": {"name": "r²SCAN, with Bader's analysis of the density", "program": "our DFT code", "known_error": "In our tests on over 100 crystals, our DFT code's and VASP's mean charges of an element differed by 0.01 e in the median, and by about 0.3 e at most, in perchlorates, where our DFT code's match a calculation with all the electrons."}, "notes": ["Sites are numbered by element in the order of the structure's list, and are given only where an element's atoms differ by 0.05 e or more.", "A Bader charge is not an oxidation state: in a salt it's usually smaller, and in an alloy it also counts how the atoms share the space.", "Our own script averages the atoms' charges, and gives any maximum of the density on a bond between two like atoms of a non-metal or metalloid to those atoms.", "Electrons between the atoms, as in an electride, count as an atom's unless the density has a maximum there.", "The values leave out spin–orbit coupling."], "caution": "The crystal's structure or ground state is in some doubt; see the notes after the results.", "values": {"mean_charges_e": {"Sc": 1.53, "Ru": -1.53, "Sn": -0.76}, "charges_of_unlike_sites_e": {"Sn1": -0.33, "Sn2": -1.2}, "mean_basin_volumes_Å3": {"Sc": 12.5, "Ru": 25.3, "Sn": 28.5}}, "structure": {"cell": {"a": 10.438, "b": 4.283, "c": 10.553, "beta": 114.61}, "sites": [["Sc", "4i", -0.0093, 0, 0.3261], ["Sc", "4i", 0.1794, 0, 0.1339], ["Ru", "4i", 0.2842, 0, 0.6793], ["Sn", "4i", 0.3453, 0, 0.4518], ["Sn", "4i", 0.4564, 0, 0.1119]], "relaxed_in": "r²SCAN", "starting_structure": "a guess, made by putting other elements into a structure that a learned potential had relaxed, and scaling its cell"}, "ground_state": {"method": "r²SCAN", "program": "our DFT code", "energy_above_hull_meV_per_atom": 96, "magnetic_order": "none"}, "notes_on_the_results": {"notes": ["The remaining notes are on the crystal's structure and ground state.", "The crystal's relaxation moved far from the starting structure."]}, "run_times": {"this_property": ["Our DFT code, r²SCAN single point with Bader charges (10 atoms, 480 k-points): 16 s on 16 vCPUs (AMD EPYC)."]}}